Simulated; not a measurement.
{"material": "Fm-3m Rh(100) on I-43m Ca₄Al₆O₁₃(100)", "family": "metals on semiconductors and insulators", "design": {"substrate": "Ca4Al6O13", "film": "Rh", "fit": 1}, "method": "One abrupt interface between two stoichiometric slabs in vacuum, at 0 K, with the film strained to the substrate. Indices are on the axes of each space group's standard setting. Each crystal was relaxed beforehand in r²SCAN+rVV10 in VASP. The learned potential PET-MAD ranked its faces and endings, and with D3 chose the arrangement, and but for magnetic metals and some other magnets set the film's thinning and inner displacements and each slab's far face, which DFT holds as they are. r²SCAN+rVV10 in our DFT code (PAW, 480 eV, dipole correction) relaxed up to 6 Å on each side of the interface, and the same atoms of each slab alone, for up to three pairs of endings. The values are those of the pair with the highest work of separation less the cost of its two cuts, which is the potential's less what the bare slabs gain in DFT. Band edges are those of the unstrained bulk crystals in HSE06, plus any spin–orbit shift from r²SCAN in VASP, lined up by the atoms' potentials in each slab's middle, and followed to the interface along any field there.", "check_against_measurements": {"summary": "The barriers were compared with published measurements on 249 pairs, whatever face was measured and with a pair's two barriers related by its measured gap, and were 0.45 eV off for electrons and 0.53 for holes (root mean square), with the largest misses on wide gaps. Their differences between two substrates under one metal beat predicting none, though for electrons only narrowly without the gaps of over 5 eV, but those between two metals on one substrate didn't: they were 0.44 eV off against 0.38, though 70% of those measured at 0.2 eV or more had the right sign. The works were compared with those of 62 pairs, mostly from liquid drops on ceramics or glass and then raised by 28% (the median by which the solid metals' calculated surface energies exceed their liquids' measured surface tensions), and were 0.76 J/m² too high on average, most of all on nitrides, SiC and diamond, and their differences were worse than predicting none (1.04 against 0.54 J/m²). The dipole is unchecked. Where two metals' barriers were calculated to differ by 0.65 eV or more, the measured difference was typically a third of that, so a ranking of metals is the calculation's, and may not hold in real contacts. The 25 electron barriers that were calculated at 0.6 eV or less, with 1.5 eV or more for holes, were 0.5 eV too low on average. About a fifth of the library was added after this comparison: most of its magnets, ordered alloys and semimetals, every crystal of over 24 atoms, and those with Pr, Nd or a noble gas. Eleven electron barriers with those metals, seven of them Cr's, were then 0.77 eV off, or 0.43 without Cr on BN, which was 2.2 eV too low. Three more were stopped unfinished.", "properties": {"electron barrier": {"bar": "missed, with an error in a change of substrate of 0.63 eV, against a bar of 0.40 and 1.31 for predicting no change", "least_change_taken_as_resolved": "0.65 eV"}, "hole barrier": {"bar": "missed, with an error in a change of substrate of 0.80 eV, against a bar of 0.40 and 1.71 for predicting no change", "least_change_taken_as_resolved": "0.8 eV"}}, "failed": {"a barrier's change between two metals on one substrate": "an error of 0.44 eV, against a bar of 0.40 and 0.38 for predicting no change", "work of separation": "an error in a change of 1.04 J/m², against a bar of 0.45 and 0.54 for predicting no change"}}, "known_limit": "Against measurements of liquid metals on crystals with a gap, this method's works of separation did worse than predicting no change. They are those of ideal, clean faces, and can be many times the measured ones, above all on diamond, SiC and nitrides.", "warnings": ["Nothing tests how far the two crystals would react in time, or whether this interface could be grown. Other faces, endings or oxygen contents can give very different values."], "caution": "Some of these results are doubtful; see the notes after them.", "substrate": {"formula": "Ca4Al6O13", "space_group": "I-43m", "lattice_lengths_A": [8.784, 8.784, 8.784], "face": "(100)", "cells_in_the_ending": 1, "outer_planes_before_relaxing": "CaO, Al at 1.0 Å, CaO₃ at 1.9 Å, O₂ at 2.4 Å (the cut goes through a plane of Ca₂O₄, and leaves it partly filled, with CaO)", "on_the_relaxed_bare_face": "each element's outermost atom lies at a depth of 0.0 Å for O, 0.1 Å for Ca and 0.6 Å for Al", "hse06_gap_eV": 5.6, "r2scan_rvv10_gap_without_spin_orbit_coupling_eV": 4.43, "spin_orbit_coupling_included": false, "bare_ionisation_energy_eV": 6.26, "bare_electron_affinity_eV": 0.67}, "film": {"formula": "Rh", "space_group": "Fm-3m", "lattice_lengths_A": [3.795, 3.795, 3.795], "face": "(100)", "cells_in_the_ending": 1, "outer_planes_before_relaxing": "Rh, Rh at 1.9 Å", "note": "The lattice lengths are the unstrained crystal's, and the bare levels the strained film's.", "bare_work_function_eV": 5.17}, "fit": "10 cells of Rh(100) on 1 of Ca₄Al₆O₁₃(100), with [021] along [001], in 77.2 Å² and 185 atoms; the film is strained by +3.5% and +3.5% in the plane and −3.0% along its normal", "values": {"electron_barrier_eV": 3.26, "hole_barrier_eV": 2.34, "work_of_separation_J_per_m2": 0.88, "shortest_distance_across_A": 2.07, "interface_dipole_eV": 1.24}, "standard_errors": {}, "definitions": {"electron_barrier_eV": "The substrate's conduction edge less the Fermi level.", "hole_barrier_eV": "The Fermi level less the substrate's valence edge.", "work_of_separation_J_per_m2": "The energy to part the interface into two relaxed slabs, with the film still strained.", "shortest_distance_across_A": "The shortest distance between an atom of the substrate and one of the film.", "interface_dipole_eV": "How far joining raises the film's levels against the substrate's, from where a common vacuum level puts them."}, "search": ["the learned potential PET-MAD, with D3's dispersion, relaxed 32 placings, and has a work of separation of 0.93 J/m² for this one", "Ca₄Al₆O₁₃ ends, before relaxing and in one cell of its face, in CaO, Al at 1.0 Å, CaO₃ at 1.9 Å, O₂ at 2.4 Å (the cut goes through a plane of Ca₂O₄, and leaves it partly filled, with CaO)"], "other_endings": [], "bonding": "shortest distance across 2.07 Å (Rh–O, the film's atom first); contacts within 1.17 times their covalent radii and 0.7 Å of both atoms' shortest: Rh–O 2.6 per nm² at 2.07–2.12 Å, Rh–Al 2.6 per nm² at 2.54–2.62 Å, Rh–Ca 3.9 per nm² at 2.81–3.19 Å", "structure": {"cell_A": [[8.784, 0.0, 0.0], [0.0, 8.784, 0.0], [0.0, 0.0, 50.4]], "symbols": "O Ca Al Ca O O O O O Al Al Al Al O O O O O O O Ca Ca Al Al Ca Ca O O O O O O Al Al Al Al O O O O O O O Ca Ca Al Al Ca Ca O O O O O O Al Al Al Al O O O O O O O Ca Ca Al Al Ca Ca O O O O O O Al Al Al Al O O O O O O O Ca Ca Al Al Ca Ca O O O O O O Al Al Al Al O O O O O O Ca Al Ca O Rh Rh Rh Rh Rh Rh Rh Rh Rh Rh Rh Rh Rh Rh Rh Rh Rh Rh Rh Rh Rh Rh Rh Rh Rh Rh Rh Rh Rh Rh Rh Rh Rh Rh Rh Rh Rh Rh Rh Rh Rh Rh Rh Rh Rh Rh Rh Rh Rh Rh Rh Rh Rh Rh Rh Rh Rh Rh Rh Rh Rh Rh Rh Rh Rh Rh Rh Rh Rh Rh", "substrate_atoms": 115, "positions_from_the_learned_potential_A": [[0.8, 2.04, 7.58], [3.03, 1.89, 7.65], [0.29, 3.56, 8.15], [7.35, 1.17, 8.78], [4.99, 1.2, 8.67], [7.48, 3.46, 8.74], [1.29, 4.85, 8.58], [3.2, 3.09, 9.4], [5.71, 5.69, 9.23], [6.62, 4.37, 9.96], [4.61, 6.43, 10.25], [2.23, 4.42, 9.98], [4.48, 2.11, 10.09], [8.44, 0.33, 10.42], [3.15, 5.72, 10.75], [5.65, 3.17, 10.83], [3.62, 1.18, 11.31], [5.22, 7.58, 11.34], [1.28, 3.7, 11.28], [7.58, 5.14, 11.21], [7.53, 7.42, 11.44], [1.32, 1.42, 11.42], [0.0, 4.4, 12.24], [4.39, 8.78, 12.33], [2.99, 5.71, 13.1], [5.78, 3.04, 13.1], [0.77, 5.64, 13.21], [8.02, 3.18, 13.24], [3.18, 7.94, 13.28], [5.58, 0.81, 13.3], [7.55, 7.55, 13.68], [1.23, 1.23, 13.68], [2.2, 8.78, 14.47], [0.0, 2.2, 14.47], [6.59, 0.0, 14.47], [0.0, 6.59, 14.47], [4.39, 4.39, 14.47], [7.55, 1.23, 15.26], [1.23, 7.55, 15.26], [8.0, 5.62, 15.7], [0.79, 3.16, 15.7], [5.62, 8.0, 15.7], [3.16, 0.79, 15.7], [3.04, 3.04, 15.82], [5.74, 5.74, 15.82], [4.39, 0.0, 16.67], [0.0, 4.39, 16.67], [7.43, 1.35, 17.51], [1.35, 7.43, 17.51], [5.18, 1.23, 17.63], [3.6, 7.55, 17.63], [7.55, 3.6, 17.63], [1.23, 5.18, 17.63], [3.16, 3.16, 18.08], [5.62, 5.62, 18.08], [6.59, 4.39, 18.86], [4.39, 6.59, 18.86], [2.2, 4.39, 18.86], [4.39, 2.2, 18.86], [0.0, 0.0, 18.86], [3.16, 5.62, 19.65], [5.62, 3.16, 19.65], [3.6, 1.23, 20.09], [5.18, 7.55, 20.09], [1.23, 3.6, 20.09], [7.55, 5.18, 20.09], [7.43, 7.43, 20.21], [1.35, 1.35, 20.21], [0.0, 4.39, 21.06], [4.39, 0.0, 21.06], [3.04, 5.74, 21.91], [5.74, 3.04, 21.91], [0.79, 5.62, 22.03], [8.0, 3.16, 22.03], [3.16, 8.0, 22.03], [5.62, 0.79, 22.03], [7.55, 7.55, 22.47], [1.23, 1.23, 22.47], [2.2, 8.78, 23.26], [0.0, 2.2, 23.26], [6.59, 0.0, 23.26], [0.0, 6.59, 23.26], [4.39, 4.39, 23.26], [7.55, 1.23, 24.04], [1.23, 7.55, 24.04], [8.01, 5.66, 24.5], [0.76, 3.18, 24.49], [5.59, 7.91, 24.43], [3.19, 0.8, 24.45], [3.01, 3.03, 24.6], [5.79, 5.67, 24.72], [4.39, 8.74, 25.4], [8.77, 4.42, 25.47], [7.47, 1.49, 26.29], [1.21, 7.43, 26.3], [5.18, 1.19, 26.34], [3.56, 7.53, 26.39], [7.43, 3.76, 26.35], [1.17, 5.15, 26.51], [3.21, 3.29, 26.83], [5.61, 5.69, 27.09], [6.6, 4.4, 27.78], [4.12, 6.38, 27.52], [2.12, 4.35, 27.75], [4.35, 2.17, 27.54], [0.25, 0.32, 27.38], [2.98, 5.67, 28.53], [5.72, 2.98, 28.3], [3.78, 1.12, 28.81], [1.24, 3.34, 28.88], [7.62, 4.92, 29.08], [1.54, 1.07, 28.98], [8.69, 3.84, 29.86], [5.85, 1.34, 29.73], [7.84, 2.31, 30.44], [2.76, 7.96, 42.82], [3.64, 0.94, 41.11], [4.51, 2.7, 39.27], [3.64, 0.94, 37.43], [4.53, 2.7, 35.59], [3.61, 0.94, 33.79], [4.49, 2.67, 32.07], [3.64, 5.33, 42.82], [4.51, 7.09, 41.11], [5.39, 0.06, 39.27], [4.51, 7.09, 37.43], [5.41, 0.04, 35.57], [4.51, 7.0, 33.76], [5.38, 0.02, 32.15], [4.52, 2.69, 42.82], [5.39, 4.45, 41.11], [6.27, 6.21, 39.27], [5.39, 4.45, 37.43], [6.27, 6.19, 35.6], [5.4, 4.45, 33.71], [6.26, 6.24, 31.98], [0.13, 7.09, 42.82], [1.0, 0.06, 41.11], [1.88, 1.82, 39.27], [1.0, 0.06, 37.43], [1.86, 1.83, 35.6], [1.01, 0.06, 33.75], [1.9, 1.84, 32.07], [1.0, 4.45, 42.82], [1.88, 6.21, 41.11], [2.76, 7.97, 39.27], [1.88, 6.21, 37.43], [2.77, 7.97, 35.61], [1.9, 6.26, 33.76], [2.79, 7.99, 32.02], [1.88, 1.82, 42.82], [2.76, 3.57, 41.11], [3.64, 5.33, 39.27], [2.76, 3.57, 37.43], [3.62, 5.34, 35.62], [2.77, 3.61, 33.79], [3.61, 5.31, 31.98], [6.28, 6.21, 42.82], [7.15, 7.97, 41.11], [8.03, 0.94, 39.27], [7.15, 7.97, 37.43], [8.03, 0.93, 35.6], [7.22, 7.97, 33.72], [8.09, 0.9, 31.95], [7.15, 3.57, 42.82], [8.03, 5.33, 41.11], [0.12, 7.09, 39.27], [8.03, 5.33, 37.43], [0.13, 7.09, 35.6], [8.0, 5.35, 33.73], [0.17, 7.1, 31.99], [8.03, 0.94, 42.82], [0.12, 2.69, 41.11], [1.0, 4.45, 39.27], [0.12, 2.7, 37.43], [0.99, 4.46, 35.58], [0.12, 2.7, 33.76], [0.98, 4.47, 32.08], [5.4, 0.06, 42.82], [6.27, 1.82, 41.11], [7.15, 3.57, 39.27], [6.27, 1.82, 37.43], [7.15, 3.58, 35.59], [6.28, 1.81, 33.77], [7.12, 3.59, 31.99]], "relaxed_positions_A": [[0.8, 2.04, 7.58], [3.03, 1.89, 7.65], [0.29, 3.56, 8.15], [7.35, 1.17, 8.78], [4.99, 1.2, 8.67], [7.48, 3.46, 8.74], [1.29, 4.85, 8.58], [3.2, 3.09, 9.4], [5.71, 5.69, 9.23], [6.62, 4.37, 9.96], [4.61, 6.43, 10.25], [2.23, 4.42, 9.98], [4.48, 2.11, 10.09], [8.44, 0.33, 10.42], [3.15, 5.72, 10.75], [5.65, 3.17, 10.83], [3.62, 1.18, 11.31], [5.22, 7.58, 11.34], [1.28, 3.7, 11.28], [7.58, 5.14, 11.21], [7.53, 7.42, 11.44], [1.32, 1.42, 11.42], [0.0, 4.4, 12.24], [4.39, 8.78, 12.33], [2.99, 5.71, 13.1], [5.78, 3.04, 13.1], [0.77, 5.64, 13.21], [8.02, 3.18, 13.24], [3.18, 7.94, 13.28], [5.58, 0.81, 13.3], [7.55, 7.55, 13.68], [1.23, 1.23, 13.68], [2.2, 8.78, 14.47], [0.0, 2.2, 14.47], [6.59, 0.0, 14.47], [0.0, 6.59, 14.47], [4.39, 4.39, 14.47], [7.55, 1.23, 15.26], [1.23, 7.55, 15.26], [8.0, 5.62, 15.7], [0.79, 3.16, 15.7], [5.62, 8.0, 15.7], [3.16, 0.79, 15.7], [3.04, 3.04, 15.82], [5.74, 5.74, 15.82], [4.39, 0.0, 16.67], [0.0, 4.39, 16.67], [7.43, 1.35, 17.51], [1.35, 7.43, 17.51], [5.18, 1.23, 17.63], [3.6, 7.55, 17.63], [7.55, 3.6, 17.63], [1.23, 5.18, 17.63], [3.16, 3.16, 18.08], [5.62, 5.62, 18.08], [6.59, 4.39, 18.86], [4.39, 6.59, 18.86], [2.2, 4.39, 18.86], [4.39, 2.2, 18.86], [0.0, 0.0, 18.86], [3.16, 5.62, 19.65], [5.62, 3.16, 19.65], [3.6, 1.23, 20.09], [5.18, 7.55, 20.09], [1.23, 3.6, 20.09], [7.55, 5.18, 20.09], [7.43, 7.43, 20.21], [1.35, 1.35, 20.21], [0.0, 4.39, 21.06], [4.39, 0.0, 21.06], [3.04, 5.74, 21.91], [5.74, 3.04, 21.91], [0.79, 5.62, 22.03], [8.0, 3.16, 22.03], [3.16, 8.0, 22.03], [5.62, 0.79, 22.03], [7.55, 7.55, 22.47], [1.23, 1.23, 22.47], [2.2, 8.78, 23.26], [0.0, 2.2, 23.26], [6.59, 0.0, 23.26], [0.0, 6.59, 23.26], [4.39, 4.39, 23.26], [7.55, 1.23, 24.04], [1.23, 7.55, 24.04], [8.02, 5.67, 24.52], [0.75, 3.17, 24.51], [5.59, 7.92, 24.44], [3.18, 0.79, 24.47], [3.01, 3.04, 24.59], [5.79, 5.67, 24.71], [4.39, 8.74, 25.42], [8.78, 4.43, 25.49], [7.49, 1.5, 26.27], [1.19, 7.45, 26.3], [5.2, 1.19, 26.35], [3.55, 7.54, 26.42], [7.45, 3.77, 26.39], [1.19, 5.16, 26.52], [3.21, 3.28, 26.84], [5.6, 5.7, 27.09], [6.59, 4.4, 27.8], [4.11, 6.38, 27.53], [2.13, 4.35, 27.76], [4.35, 2.18, 27.54], [0.23, 0.32, 27.39], [3.01, 5.63, 28.57], [5.72, 2.98, 28.32], [3.79, 1.09, 28.8], [1.22, 3.32, 28.86], [7.58, 4.93, 29.13], [1.56, 1.07, 28.95], [8.67, 3.82, 29.84], [5.92, 1.17, 29.59], [7.81, 2.28, 30.4], [2.76, 7.96, 42.8], [3.64, 0.94, 41.08], [4.52, 2.69, 39.24], [3.64, 0.94, 37.4], [4.53, 2.7, 35.57], [3.61, 0.94, 33.76], [4.5, 2.66, 32.0], [3.64, 5.33, 42.8], [4.52, 7.08, 41.08], [5.4, 0.06, 39.24], [4.52, 7.08, 37.4], [5.41, 0.04, 35.55], [4.51, 7.01, 33.73], [5.38, 0.03, 32.1], [4.52, 2.69, 42.8], [5.4, 4.45, 41.08], [6.28, 6.21, 39.24], [5.4, 4.45, 37.4], [6.28, 6.19, 35.58], [5.39, 4.45, 33.68], [6.26, 6.24, 31.93], [0.13, 7.08, 42.8], [1.0, 0.06, 41.08], [1.88, 1.81, 39.24], [1.0, 0.06, 37.4], [1.87, 1.82, 35.57], [1.0, 0.05, 33.73], [1.9, 1.82, 32.03], [1.01, 4.45, 42.8], [1.88, 6.21, 41.08], [2.76, 7.96, 39.24], [1.88, 6.21, 37.4], [2.78, 7.97, 35.58], [1.91, 6.25, 33.72], [2.77, 8.0, 31.98], [1.89, 1.81, 42.8], [2.76, 3.57, 41.08], [3.64, 5.33, 39.24], [2.76, 3.57, 37.4], [3.63, 5.33, 35.6], [2.79, 3.61, 33.74], [3.63, 5.33, 31.92], [6.28, 6.21, 42.8], [7.15, 7.96, 41.08], [8.03, 0.94, 39.24], [7.15, 7.96, 37.4], [8.03, 0.93, 35.56], [7.2, 7.96, 33.71], [8.1, 0.88, 31.89], [7.16, 3.57, 42.8], [8.03, 5.33, 41.08], [0.13, 7.09, 39.24], [8.03, 5.33, 37.4], [0.13, 7.08, 35.58], [8.01, 5.34, 33.71], [0.15, 7.09, 31.96], [8.04, 0.93, 42.8], [0.13, 2.69, 41.08], [1.0, 4.45, 39.24], [0.13, 2.69, 37.4], [1.0, 4.46, 35.56], [0.12, 2.7, 33.74], [0.98, 4.46, 32.05], [5.4, 0.06, 42.8], [6.27, 1.81, 41.08], [7.15, 3.57, 39.24], [6.27, 1.81, 37.4], [7.15, 3.58, 35.56], [6.27, 1.81, 33.74], [7.13, 3.57, 31.94]], "largest_force_eV_per_A": 0.067}, "notes_on_the_results": {"warnings": ["Ca₄Al₆O₁₃'s bare levels, and so the dipole, are those of its partly filled plane, and may be far from a real surface's. So may the line-up, where the crystals hardly bond.", "The joined cell has rearranged, moving an atom of Ca in Ca₄Al₆O₁₃ by 2.2 Å, and another search could end elsewhere.", "Alone, the slab of Ca₄Al₆O₁₃ has rearranged, moving an atom of Ca by 1.4 Å. Its bare levels are that slab's, and the work is measured against it."]}, "run_times": ["structure search with the learned potential PET-MAD and D3 (185 atoms): 787 s on 16 vCPUs (AMD EPYC).", "r²SCAN+rVV10 potentials and edges of a bulk crystal in our DFT code (23 atoms): 21 s on 16 vCPUs (Intel Xeon).", "HSE06 band edges of a bulk crystal in our DFT code (23 atoms): 90 s on 16 vCPUs (AMD EPYC).", "r²SCAN+rVV10 relaxation of a slab in our DFT code, 3 runs (70 to 185 atoms): 83 to 587 s each on 16 vCPUs (AMD EPYC, Intel Xeon).", "r²SCAN+rVV10 single point of a slab in our DFT code (185 atoms): 749 s on 60 vCPUs (Intel Xeon).", "r²SCAN+rVV10 single point of a slab in our DFT code, 2 runs (70 to 115 atoms): 52 to 198 s each on 16 vCPUs (Intel Xeon)."]}